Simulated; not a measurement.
{"film": "amorphous In–Zn oxide (In:Zn = 5:1)", "defect": "a doubly ionised oxygen vacancy", "series": "Oxygen vacancies in whole cells of amorphous In–Ga–Zn oxides, from film to film", "method": "Plane-wave PAW DFT in our DFT code, at the one k-point (¼, ¼, ¼) and at the film's own fixed lattice. r²SCAN found the structures, with the middle of a smooth cutoff at 330 eV in the searches and then at 540 eV. HSE06, DD-PBE0 and HISS are single points at those structures, at 510 eV. DD-PBE0 has 1/ε∞ = 0.244 of exact exchange, by the film's calculated ε∞, and HISS is a double range-separated hybrid. An even number of electrons was relaxed without spin, and then tested for a lower magnetic state in r²SCAN, but not in the hybrids. \"HSE06, relaxed\" has each structure converged again in HSE06. The search alone was at the k-point (½, ½, ½). A site is named by the metals about its O in the perfect film. A vacancy's site is the O's place that is left over when all O are matched to those by the least movement. The vacancy was relaxed at every O, and again with each near O halfway into it. Further starts came from a learned potential, which relaxed nine hard shakes at every O, and annealed the 16 lowest sites for 16 ps at up to 900 K. The neutral vacancy was relaxed at every O and about the lowest ionised forms, with metals drawn together, but had no anneal of its own, which may raise the level. A neutral form counts only if it keeps its electrons, though one that gives them to the conduction band may lie lower. A minimum or a hop wasn't kept if its atoms that move over 0.5 Å (16 or more, for a neutral form) form a chain across the cell, and so join their own images. A glass can relax for good when it's disturbed. So at low or limiting minima the defect was undone and the film relaxed, and any gain of over 0.05 eV was added back there, and at each minimum that is nearer to that film than to the first. That test can miss a gain, so a low site may still owe some of its depth to one. It can also find a gain that a form hadn't taken, which puts that form too high. A vacancy's O was put back in its own place and in other holes, 24 of them for the lowest sites. Hops between those minima were then tried in rounds, the likeliest to carry the flow first, by nudged elastic bands, and each saddle was converged and relaxed down both sides. It gets the lesser of their gains, and lies no lower than either. A converged elastic band also joins its own ends, at its top, and a low one that failed to was run longer, with twice the images. A band can step over a narrow saddle or a gain, or pass through a minimum or a hop that spans the cell, and so may join its ends too low. A minimum's chain across the cell was counted from the first film. But once the search had ended, up to two refused minima of charge +2 were tested further, if they lay over 0.05 eV under the lowest and had no chain as counted from a film that had relaxed for good. Each was kept if it stayed that low after more tests for a gain, and also after allowing for its change against plain vacancies in a cell four times as large. A gain that those tests found was also added back at any kept minimum that is nearer to its film than to every earlier one. The long-range barrier is the top of the lowest way that was found from a site to its own periodic image, over the cell's lowest site, without the zero-point energy. The diffusivity D is that of one defect in equilibrium on the whole periodic network, as the mean of three axes. The search aims at the lowest way in any direction, so D is often that of one channel, which repeats from cell to cell. Rates are from harmonic transition-state theory with quantum modes and no thermal expansion, times Skodje and Truhlar's tunnelling factor for a parabolic barrier. A prefactor is one saddle's rate divided by exp(−barrier/kT), so it includes the zero-point energy, which the barrier leaves out. Every method's rate has r²SCAN's prefactor, in which any other mode within 15 cm⁻¹ of zero counts as 15. The modes are the whole cell's, at the search's settings. A site's share of the time includes its vibrations' free energy, and a rate from the lowest site counts only for that site's share. Only the sites and saddles that matter most were converged at 540 eV, and have their own hybrids and modes. The rest keep the search's energies, moved as those moved on average, though a hybrid can reorder them by a few tenths of an eV. A linear fit of ours, of the hybrids' energies to interatomic distances, then picked any further minima of charge +2 that a hybrid might put under the lowest, and up to three of those were converged too. One was passed over if it lay in another relaxed film, or if its own or a neighbour's undoing showed a gain in r²SCAN, or by that fit one of over half its depth in a hybrid. No value is the fit's. It also picked saddles to converge, where their assumed heights made a hybrid's way across seem too low or too high. A step's free energy is never taken as lower than that of either end. Where unconverged minima more than halved D in that way, the weightiest were converged too. A missed hop would make D too low, and a missed deeper site too high. A real film also has rarer and deeper sites than one cell, and other defects that trap, so fewer defects should move more slowly there. A formation energy has the Fermi level at the same method's conduction edge, with the atoms at rest, counts O from ½O₂ and H from ½H₂, and has Kumagai and Oba's correction for a charge's images, as the mean over the cell's converged structures at that charge. The level is the Fermi level at which the lowest forms that were found at the two charges tie, wherever they lie in the cell. It's counted from that edge, so one in the gap is negative. D is the vacancy's, as the net flow of O that it carries, and not a tracer's. D at the edge is for the Fermi level at the conduction edge, if the ionised vacancy freely becomes the cell's lowest neutral one, which is assumed not to move. That one's hops would raise it, and a lower neutral form would lower it. It leaves out the charge +1, and the change in vibrations between those two. In, Ga and Zn count as bonded to O within 2.65, 2.35 and 2.5 Å, and to H within 2.45, 2.2 and 2.25. A bond to O is broken or made if it passes that by 0.15 Å on both sides.", "film's_making": "The film is modelled by 7 cubic, periodic and stoichiometric cells of 174 atoms, with no surface and no hydrogen of their own. A learned potential cooled each from a melt, at 30 K/ps from 1,900 to 700 K, at no pressure. Most compositions were cooled more slowly, but those like this one then tend to crystallise. 1 more of this film's cells was dropped for beginning to crystallise. r²SCAN relaxed the cells to zero pressure, though a cube keeps a shear stress of about 1 GPa, and aged them: it put a vacancy (neutral, and +2) or a proton at each O, or a hydride beside each metal atom, relaxed, undid that and relaxed again, and kept any form that was over 0.04 eV lower with no O–O or metal–metal bond. A wider search can still find lower ones. A sputtered or ALD film isn't made so, and its structure may differ.", "known_errors": "An ionised vacancy's change fills much of so small a cell, so one cell's figures are rough. In six cells of different compositions, r²SCAN's search went on with more starts at every O, about 65% more hops and a longer anneal at 1,000 K. That found a lower way across in three, by 0.10 to 0.32 eV, and moved the barrier by 0.13 eV (root mean square; 9%) and D at 300 °C by 0.9 of a decade. In 12 cells the lowest site and the two weightiest saddles were converged again in a cell eight times as large, in r²SCAN at the lower cutoff and with no new search. The heights of 19 saddles moved by 0.27 eV (root mean square; 19% of the mean barrier), and by up to 0.8, while 5 didn't converge. None of those cells was of lowered density. A minimum that is nearer to several relaxed films than to the first takes the greatest of their gains, which may be too much. At the search's own sites every method takes r²SCAN's gain, which the lowest has in about a third of the cells. Some of a site's depth in a hybrid may be a gain of the film's that r²SCAN lacks. The remaining tests were of single hops in such films. At the full cutoff and with opposite finite differences, 12 hops' r²SCAN prefactors moved by 0.08 of a decade (root mean square; 20%), but the harmonic approximation itself wasn't tested. At the same structures, 31 r²SCAN barriers differed in VASP by 0.05 eV (root mean square; 6%). Against the RPA at the same structures, 36 barriers of defects with H were on average 12% lower in r²SCAN, and 7 to 8% in HSE06 and DD-PBE0, while HISS's scattered by 12%. For 24 of bare vacancies, the root mean square difference was 5% in HSE06 and DD-PBE0, 10% in r²SCAN and 14% in HISS.", "lab_check": "We found no measured barrier or rate that is known to be this defect's, so these values are unchecked. Models of films' anneals and transistors' drift that were built on like calculations have missed their tests against measurements.", "cell": {"name": "cell 7", "atoms": "In60 Zn12 O102", "side_Å": 13.26, "film's_density_g/cm³": 6.63, "defects_per_cm³": "4e+20"}, "search": "710 relaxations and 630 tried hops gave 517 minima and 316 saddles that were kept. Of those, 7 sites and 20 tops were converged at 540 eV and kept, which in r²SCAN at 300 °C have 98% of the defect's time and 53% of the resistance. The main ones are given.", "lowest_sites": [{"site": "O 126 (In3Zn)", "film's_change": {"furthest_move": "O by 2.25 Å", "move_over_0.5_Å": "19 O, 2 In and 2 Zn", "bonds_broken": "7 In–O and 4 Zn–O", "bonds_made": "12 In–O and 5 Zn–O"}, "over_the_lowest_eV": {"r²SCAN": 0.0, "HSE06": 0.0, "DD-PBE0": 0.0, "HISS": 0.0, "HSE06, relaxed": 0.0}, "share_of_the_defect's_time_in_r²SCAN": {"100 °C": "98%", "400 °C": "85%"}, "notes": ["Here or in a minimum beside it the film itself has relaxed for good, for which 0.49 eV, from the search, was added to every method's energy."]}, {"site": "O 164 (In3)", "film's_change": {"furthest_move": "O by 1.65 Å", "move_over_0.5_Å": "6 O, 2 Zn and 2 In", "bonds_broken": "3 In–O and 4 Zn–O", "bonds_made": "5 In–O and 1 Zn–O"}, "over_the_lowest_eV": {"r²SCAN": 0.1}, "share_of_the_defect's_time_in_r²SCAN": {"100 °C": "1%", "400 °C": "6%"}}], "lowest_way_across_in_r²SCAN": {"steps": 26, "sites": "O 81 (In3Zn), O 167 (In3Zn), O 126 (In3Zn), O 128 (In3Zn), O 94 (In3Zn), O 144 (In2Zn2), O 113 (In3Zn), O 125 (In3), O 113 (In3Zn), O 139 (In3Zn), O 81 (In3Zn)"}, "limiting_steps": [{"step": "O moves into the vacancy", "top": "a saddle", "sites": ["InZn2", "In3Zn"], "O_moves_Å": 1.64, "film's_change": {"furthest_move": "O by 1.90 Å", "move_over_0.5_Å": "5 O and 1 In", "bonds_broken": "3 In–O", "bonds_made": "6 In–O and 1 Zn–O"}, "moving_O's_metals": "Zn at 1.94 Å (5 O), In at 2.10 Å (5 O), In at 2.11 Å (6 O)", "atoms_within_3.5_Å_of_the_moving_O_xyz": "O 0.00 0.00 0.00; Zn -1.87 -0.52 -0.03; In 0.91 1.41 -1.26; In 1.29 -0.56 1.58; O 2.61 0.71 -0.15; O -2.08 0.61 -1.70; O 0.17 0.85 2.72; In -0.63 2.37 1.63; O -1.05 -2.79 -0.21; O -2.15 -0.98 1.92; O -0.21 3.05 -0.38; In 0.92 -2.78 -1.08; O 1.89 -2.43 0.80; O 0.70 0.58 -3.16; In -1.33 -0.80 -3.05", "imaginary_wavenumber_cm⁻¹": 109, "over_the_lowest_site_eV": {"r²SCAN": 0.95}, "prefactor_from_r²SCAN's_lowest_site_THz": {"100 °C": 15.0, "200 °C": 17.0, "300 °C": 19.0, "400 °C": 19.0}, "share_of_the_network's_resistance_in_r²SCAN": {"100 °C": "41%", "400 °C": "19%"}}, {"step": "O moves into the vacancy", "top": "a saddle", "sites": ["In3Zn", "In3Zn"], "O_moves_Å": 1.8, "film's_change": {"furthest_move": "O by 1.80 Å", "move_over_0.5_Å": "3 O", "bonds_broken": "3 In–O and 1 Zn–O", "bonds_made": "2 In–O and 2 Zn–O"}, "moving_O's_metals": "In at 2.07 Å (5 O), In at 2.13 Å (6 O), In at 2.22 Å (6 O)", "atoms_within_3.5_Å_of_the_moving_O_xyz": "O 0.00 0.00 0.00; In -0.13 -0.80 -1.90; In 0.41 1.79 1.07; In -1.86 -0.80 0.91; O -0.79 0.48 2.46; O -2.01 -1.50 -1.12; Zn 2.76 -0.61 0.98; O 2.40 1.20 1.44; O 1.69 -0.01 -2.61; O -1.11 3.06 0.03; O 1.49 2.85 -0.83; O -2.96 1.21 1.08; O -1.30 -2.86 1.23", "imaginary_wavenumber_cm⁻¹": 54, "over_the_lowest_site_eV": {"r²SCAN": 0.92}, "prefactor_from_r²SCAN's_lowest_site_THz": {"200 °C": 1.0, "300 °C": 1.1, "400 °C": 1.2}, "share_of_the_network's_resistance_in_r²SCAN": {"100 °C": "7%", "400 °C": "2%"}}, {"step": "the film rearranges about the defect", "top": "a shallow minimum, from which the path falls with no saddle", "sites": ["In3Zn", "In3Zn"], "O_moves_Å": 1.5, "film's_change": {"furthest_move": "O by 1.50 Å", "move_over_0.5_Å": "2 O and 2 In", "bonds_broken": "3 In–O", "bonds_made": "4 In–O"}, "moving_O's_metals": "In at 2.07 Å (5 O), In at 2.17 Å (5 O), In at 2.39 Å (5 O), In at 2.45 Å (6 O)", "atoms_within_3.5_Å_of_the_moving_O_xyz": "O 0.00 0.00 0.00; In -0.56 1.20 -1.59; In 1.01 -1.84 0.53; In -1.71 -0.46 1.60; In 1.23 1.48 1.53; O -0.75 1.23 2.29; O 2.01 -0.47 1.78; O -0.80 -2.34 1.49; O -0.70 -0.29 -3.09; O -0.96 3.02 -0.57; O -2.76 0.82 -1.61; O 1.74 -2.59 -1.36", "over_the_lowest_site_eV": {"r²SCAN": 0.93}, "share_of_the_network's_resistance_in_r²SCAN": {"100 °C": "4%", "400 °C": "6%"}, "sets_the_barrier_in": ["HSE06", "DD-PBE0"]}, {"step": "O moves into the vacancy", "top": "a shallow minimum, from which the path falls with no saddle", "sites": ["In3Zn", "In3Zn"], "O_moves_Å": 1.52, "film's_change": {"furthest_move": "O by 1.52 Å", "move_over_0.5_Å": "2 O and 2 In", "bonds_broken": "3 In–O", "bonds_made": "3 In–O"}, "moving_O's_metals": "In at 2.07 Å (5 O), In at 2.17 Å (5 O), In at 2.39 Å (5 O), In at 2.45 Å (6 O)", "atoms_within_3.5_Å_of_the_moving_O_xyz": "O 0.00 0.00 0.00; In -0.56 1.20 -1.59; In 1.01 -1.84 0.53; In -1.71 -0.46 1.60; In 1.23 1.48 1.53; O -0.75 1.23 2.29; O 2.01 -0.47 1.78; O -0.80 -2.34 1.49; O -0.70 -0.28 -3.09; O -0.96 3.02 -0.57; O -2.76 0.82 -1.61; O 1.75 -2.59 -1.36", "over_the_lowest_site_eV": {"r²SCAN": 0.93}, "share_of_the_network's_resistance_in_r²SCAN": {"100 °C": "4%", "400 °C": "4%"}, "sets_the_barrier_in": ["r²SCAN", "HSE06, relaxed"]}, {"step": "the film rearranges about the defect", "top": "a shallow minimum, from which the path falls with no saddle", "sites": ["In3Zn", "In3Zn"], "O_moves_Å": 1.22, "film's_change": {"furthest_move": "O by 1.22 Å", "move_over_0.5_Å": "4 O and 1 Zn", "bonds_broken": "3 In–O and 2 Zn–O", "bonds_made": "1 In–O and 4 Zn–O"}, "moving_O's_metals": "In at 2.06 Å (5 O), In at 2.08 Å (6 O), In at 2.20 Å (5 O)", "atoms_within_3.5_Å_of_the_moving_O_xyz": "O 0.00 0.00 0.00; In -0.45 -0.18 -2.00; In 1.91 -0.01 0.82; In -1.12 1.86 0.39; O -1.17 1.84 -1.79; O -2.06 0.72 1.81; O 0.93 1.17 2.46; O 2.53 0.98 -1.04; O 0.48 -2.09 -2.44; O -2.06 -2.53 -0.14; In -0.77 -2.93 1.57; O -0.14 -1.60 3.08", "over_the_lowest_site_eV": {"r²SCAN": 0.72}, "share_of_the_network's_resistance_in_r²SCAN": {"100 °C": "0%", "400 °C": "1%"}, "sets_the_barrier_in": ["HISS"], "notes": ["Converging it again in HSE06 moved an atom by 1.0 Å, to another structure, so that has no value."]}], "its_range_across_methods": {"eV": 0.1, "percent_of_their_mean": 12}, "that_barrier_plus_the_lowest_site's_formation_energy_eV": {"r²SCAN": 1.63, "HSE06": 1.72, "DD-PBE0": 2.28, "HISS": 2.85, "HSE06, relaxed": 1.78}, "plainly_relaxed_vacancies_over_the_lowest_site_in_r²SCAN_eV": {"least": 0.33, "median": 1.27}, "level_(+2/0)_between_the_lowest_forms,_from_the_conduction_edge_eV": {"r²SCAN": 1.06, "HSE06": 0.83, "DD-PBE0": 0.56, "HISS": 0.48, "HSE06, relaxed": 0.79}, "diffusivity": {"100 °C": {"log10_of_D_in_cm²/s": {"r²SCAN": -13.9, "HSE06": -13.3, "DD-PBE0": -13.3, "HISS": -13.5, "HSE06, relaxed": -13.2}, "range_in_decades": 0.7, "log10_of_D_at_the_edge": "the same"}, "200 °C": {"log10_of_D_in_cm²/s": {"r²SCAN": -11.1, "HSE06": -10.7, "DD-PBE0": -10.7, "HISS": -10.9, "HSE06, relaxed": -10.7}, "range_in_decades": 0.5, "log10_of_D_at_the_edge": "the same"}, "300 °C": {"log10_of_D_in_cm²/s": {"r²SCAN": -9.4, "HSE06": -9.1, "DD-PBE0": -9.1, "HISS": -9.2, "HSE06, relaxed": -9.1}, "range_in_decades": 0.3, "log10_of_D_at_the_edge": "the same"}, "400 °C": {"log10_of_D_in_cm²/s": {"r²SCAN": -8.2, "HSE06": -7.9, "DD-PBE0": -7.9, "HISS": -8.1, "HSE06, relaxed": -7.9}, "range_in_decades": 0.3, "log10_of_D_at_the_edge": "the same"}}, "notes": ["In the search, the defect was undone at 85 minima of charge +2, and gains of up to 0.82 eV were added back at 54 of all 517. Without that, r²SCAN's barrier in the search would be 1.43 eV and not 0.94.", "Of the minima that the fit picked, 1 was passed over for a likely gain of the film's, which wasn't added back.", "Of the minima that held D down, 3 were converged and kept.", "At 5 of the converged sites and tops the run in relaxed HSE06 failed or moved away, so the HSE06 single point stands in, plus the others' mean change on relaxing.", "At 1 of the sites and tops that matter the run at the full cutoff failed or moved away, so the search's energy stands in."], "run_times": ["rough r²SCAN relaxations of a search, in our DFT code, 8 runs (174 atoms): 28 to 623 s each on 8 vCPUs (AMD EPYC, Intel Xeon).", "rough r²SCAN searches for saddles, from guesses or nudged elastic bands, with their descents, in our DFT code, 210 runs (173 atoms): 22 to 141 s each on one H200.", "rough r²SCAN relaxations of a search, in our DFT code, 330 runs (174 atoms): 7 to 44 s each on one H200.", "rough r²SCAN nudged elastic bands with twice the images, and their saddles and descents, in our DFT code, 4 runs (173 atoms): 29 to 44 s each on one H200.", "r²SCAN relaxation and single point, in our DFT code, 6 runs (173 atoms): 12 to 18 s each on one H200.", "single points in HSE06, DD-PBE0, HISS, with the search for lower states, in our DFT code, 14 runs (173 atoms): 37 to 47 s each on one H200.", "HSE06 relaxation and single point, in our DFT code, 6 runs (173 atoms): 20 to 21 s each on one H200.", "the whole cell's rough r²SCAN force constants, by finite differences, in our DFT code, 13 runs (173 atoms): 120 to 184 s each on one H200.", "r²SCAN saddle search and single point, in our DFT code, 8 runs (173 atoms): 12 to 20 s each on one H200.", "HSE06 saddle search and single point, in our DFT code, 7 runs (173 atoms): 29 to 63 s each on one H200.", "the molecule O₂ in each method, in our DFT code (2 atoms): 76 s on one H200.", "r²SCAN saddle search and single point, in our DFT code, 5 runs (173 atoms): 279 to 391 s each on 8 vCPUs (AMD EPYC, Intel Xeon).", "single points in HSE06, DD-PBE0, HISS, with the search for lower states, in our DFT code, 10 runs (173 atoms): 39 to 66 s each on one H100.", "HSE06 saddle search and single point, in our DFT code, 5 runs (173 atoms): 31 to 69 s each on one H100.", "the whole cell's rough r²SCAN force constants, by finite differences, in our DFT code, 8 runs (173 atoms): 129 to 164 s each on one H100.", "r²SCAN relaxation and single point, in our DFT code, 5 runs (173 atoms): 296 to 796 s each on 8 vCPUs (AMD EPYC, Intel Xeon).", "HSE06 relaxation and single point, in our DFT code, 5 runs (173 atoms): 23 to 30 s each on one H100."]}